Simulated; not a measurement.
{"reaction": "SiHCl3 + NH2 → SiCl3 + NH3", "what": "Abstraction in the gas: NH2 takes H from Si.", "about": "One reaction of two uncharged molecules in the gas. The first is a precursor for atomic layer or chemical vapour deposition, a fragment of one or the product of its earlier exchanges, and the other a co-reactant, etchant, by-product or radical that it may meet. Such reactions run where doses overlap, and are only analogues of those on a surface. The reaction was listed by rule, so the same pair may react faster in another way, and its molecules may never have been made. Each is taken as a monomer, though some, such as BH3 and many of Al's, dimerise. Formulas show which atoms are joined, and no multiple bonds.", "method": {"program": "PySCF 2.15.1, in Gaussian basis sets with density fitting. Elements beyond Kr have scalar-relativistic core potentials, and lighter ones no relativity.", "search": "The learned potential OrbMol-v2 searched each molecule's shapes, conformers and spins. It sought the path from random guesses with the bonds half made, and by drawing the free molecules together, and followed each saddle down on both sides. Isomers of one complex are taken to interconvert freely.", "structures": "The lowest few forms of each molecule and the lowest path's saddles were relaxed in ωB97X-D3(BJ), in def2-TZVP with def2-SVP on C and H. So were that path's intermediates, and the reactants' complex and the deepest one where the potential binds them by over 34 kJ/mol, in one whole spin. That functional also gave the harmonic vibrations (by finite differences), the dipoles, the Mayer bond orders and the Hirshfeld charges, whose free atoms are spherical, spin-restricted Hartree–Fock ones.", "energies": "Single points on those structures in def2-TZVPD, with no counterpoise correction. ωB97M-V is the main method, and each molecule has the spin that is lowest in it. Open shells are unrestricted, and so is a singlet saddle, pair's complex or molecule with a partly filled d shell, where ωB97X-D3(BJ) finds that lower. Those states were tested for stability only in that functional, from which the others start. The d⁰ molecules of Cr, Ru and Os were tested too, unless a doubt says otherwise, but are taken as open shells only where all four functionals prefer that by 8 kJ/mol or more, since exact exchange favours it. Other singlet molecules are restricted and untested. r²SCAN has no exact exchange, and usually puts barriers too low. Spin–orbit coupling is left out, but for the levels of free O, OH and halogen atoms, which are from separate first-order PBE0 runs in our DFT code.", "CCSD(T)": "On restricted Hartree–Fock orbitals with a frozen core, in def2-TZVPP, plus MP2's change on going to def2-QZVPP. It isn't extrapolated to a complete basis. Transition metals' outer s and p shells, and the d shells of Ga to Br and In to I, are correlated in these valence bases with no counterpoise correction, which overbinds their saddles and complexes (by up to 26 kJ/mol, or 39%, in a few tests in MP2).", "thermal_terms": "Ideal gases at 1 bar, of rigid rotors with unscaled harmonic vibrations, each in one conformer. The entropy of modes under about 100 cm⁻¹ is damped by Grimme's formula. All the methods share these terms.", "rates": "Transition-state theory from the free reactants over each saddle, with Eckart's tunnelling. That is in series with their meeting, as hard spheres 5 Å across, and with the products' parting, by detailed balance with such a meeting (or for a single product, with its falling apart at kT/h). They're forward rates, in the limit of high pressure, with any complex in a steady state. An error of 10 kJ/mol changes one eightfold at 300 °C. The shared entropies' error can be tenfold too, and isn't in the spread."}, "known_errors": ["Against measurements on small molecules, ωB97M-V missed three of our five marks. Its reaction enthalpies are off by 7 kJ/mol on average (8%) in 27 cases with no transition metal, which passed, and by 20 (24%) in 14 with one, which missed. Its 16 rates of abstraction are off threefold on average, which passed. Its 12 other rates are off twentyfold, and their changes between like cases by 106%, which missed. The worst are its only two of transition metals: Ti(NMe2)4 with NH3 is ten million times too slow, for no known reason, and Fe(CO)4 with H2, which changes spin, 20,000 times too fast. Its 20 activation energies are off by 7 kJ/mol (42%), which missed. In that order CCSD(T), which lacks that Ti case, is off by 6%, 16%, elevenfold, eightfold and 21%. Four more cases have no calculated rate. Nearly all the rates are of silanes and germanes, and none is of Mo, W, Ru, Rh or Ir, nor of an exchange between centres, a silylation, an addition to an oxo or a transfer of O.", "In 47 random cases with a rate, most of them small, a separate search from other random starts gave one over ten times higher in 1 (2%), by 300,000 times, and over ten times lower in 2.", "DFT refines only the potential's lowest saddle for a stage, unless that fails. "], "molecules": {"SiHCl3": {"spin": "singlet", "reacting_bonds": ["Si–H 1.47 Å, order 0.94"], "charges_e": ["Si +0.35"], "dipole_D": 0.83, "symmetry_number": 3}, "NH2": {"spin": "doublet", "dipole_D": 1.95, "symmetry_number": 2}, "SiCl3": {"spin": "doublet", "dipole_D": 0.59, "symmetry_number": 3}, "NH3": {"spin": "singlet", "reacting_bonds": ["N–H 1.01 Å, order 1.00"], "charges_e": ["N -0.33"], "dipole_D": 1.7, "symmetry_number": 3}}, "reaction_enthalpy_at_298_K_kJ_mol": {"ωB97M-V": -58.8, "PW6B95-D3(BJ)": -68.3, "PBE0-D3(BJ)": -69.9, "r²SCAN-D4": -65.2, "CCSD(T)": -57.8, "range": "12.1 kJ/mol, 19% of their mean size", "signs": "agree"}, "of_which_zero_point_kJ_mol": 15.7, "reaction_entropy_at_298_K_J_mol_K": 3.4, "ωB97M-V_reaction_free_energy_at_1_bar_kJ_mol": {"100 °C": -60.0, "200 °C": -60.2, "300 °C": -60.3, "400 °C": -60.3}, "paths": [{"whole_spin": "doublet", "tries": 276, "path": "The lowest found. A lower one may exist.", "stages": [{"saddle_between": "the reactants' complex and the products' complex, by descents in DFT", "imaginary_mode_cm-1": "1003i", "enthalpy_over_the_free_reactants_at_298_K_kJ_mol": {"ωB97M-V": 15.1, "PW6B95-D3(BJ)": 5.2, "PBE0-D3(BJ)": -2.0, "r²SCAN-D4": -3.9, "CCSD(T)": 20.1, "range": "24.0 kJ/mol, 259% of their mean size", "signs": "differ"}, "of_which_zero_point_kJ_mol": 1.2, "entropy_at_298_K_J_mol_K": -121.7, "parting": ["Si–H 1.58 Å, order 0.74"], "forming": ["N–H 1.47 Å, order 0.29"], "other_bonds_between_the_two": ["Si–N 2.99 Å, order 0.14"], "charge_on_the_first_reactants_atoms_e": 0.01, "spin_on_them": 0.31, "structure_Å": "Cl 0.00 0.00 0.00; Si 1.13 1.13 1.25; H 2.44 1.67 0.55; Cl 0.03 2.72 1.89; Cl 1.66 0.01 2.87; N 3.70 2.39 0.40; H 3.38 3.30 0.73; H 4.18 1.99 1.22"}], "lowest_complexes_found": [{"what": "the products' complex", "enthalpy_over_the_free_reactants_at_298_K_kJ_mol": {"ωB97M-V": -93.9, "PW6B95-D3(BJ)": -100.2, "PBE0-D3(BJ)": -106.7, "r²SCAN-D4": -101.2, "range": "12.8 kJ/mol, 13% of their mean size", "signs": "agree"}, "entropy_at_298_K_J_mol_K": -121.3, "parting": ["Si–H 2.94 Å, order 0.00"], "forming": ["N–H 1.01 Å, order 0.98"], "other_bonds_between_the_two": ["Si–N 2.42 Å, order 0.28"], "charge_on_the_first_reactants_atoms_e": -0.08, "spin_on_them": 0.88}]}], "rates": {"°C": [100, 200, 300, 400], "log10_rate_constant_cm3_per_molecule_and_s": {"ωB97M-V": [-14.7, -14.3, -13.9, -13.7], "PW6B95-D3(BJ)": [-13.4, -13.2, -13.1, -12.9], "PBE0-D3(BJ)": [-12.8, -12.7, -12.7, -12.6], "r²SCAN-D4": [-12.3, -12.3, -12.3, -12.3], "CCSD(T)": [-15.4, -14.8, -14.4, -14.1], "range": [3.1, 2.5, 2.1, 1.8]}, "ωB97M-V_log10_chance_per_collision": [-5.5, -5.1, -4.8, -4.6], "ωB97M-V_limited_at_300_°C_by": "a saddle", "ωB97M-V_tunnelling_factor_at_the_highest_saddle": [1.9, 1.5, 1.3, 1.2]}, "run_times": ["search over shapes, conformers and spins, with the learned potential OrbMol-v2, 4 runs (3 to 5 atoms): 9 to 15 s each on 4 vCPUs (AMD EPYC).", "ωB97X-D3(BJ) relaxations and vibrations, and single points in four functionals, in PySCF (5 atoms): 83 s on 8 vCPUs (Intel Xeon).", "ωB97X-D3(BJ) relaxations and vibrations, and single points in four functionals, in PySCF, 3 runs (3 to 4 atoms): 12 to 217 s each on 4 vCPUs (AMD EPYC).", "search for a reaction's path, with the learned potential OrbMol-v2, 2 runs (8 atoms): 123 to 230 s each on 16 vCPUs (AMD EPYC).", "ωB97X-D3(BJ) saddle search and vibrations, and single points in four functionals, in PySCF (8 atoms): 684 s on 8 vCPUs (AMD EPYC).", "ωB97X-D3(BJ) relaxation of a complex, its vibrations, and single points in four functionals, in PySCF (8 atoms): 379 s on 8 vCPUs (AMD EPYC).", "CCSD(T) in a triple-zeta basis, and MP2 in that and a quadruple-zeta one, in PySCF (8 atoms): 1,025 s on 16 vCPUs (AMD EPYC).", "CCSD(T) in a triple-zeta basis, and MP2 in that and a quadruple-zeta one, in PySCF, 3 runs (3 to 5 atoms): 8 to 143 s each on 4 vCPUs (AMD EPYC).", "CCSD(T) in a triple-zeta basis, and MP2 in that and a quadruple-zeta one, in PySCF (4 atoms): 302 s on 8 vCPUs (AMD EPYC)."]}